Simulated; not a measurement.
{"series": "Single impacts of Ar on Si₀.₅Ge₀.₅(100)-(2×1), with one Cl on each dimer atom, along the normal, aimed at a point 0.1 Å from the highest Si atom", "what_changes": "the impact's energy", "about": "These values are gathered from the members' own records, and the series may have further members that aren't given here. A pair of members is compared in the methods that have both. The methods disagree on it if two put it in opposite orders, each by more than any stated margin, and it's otherwise too close to tell if one is within that margin. Signs are counted likewise. A percentage is null where the mean size is within the margin. Agreement between methods doesn't show that they're right.", "quantities": [{"quantity": "the share of its energy that the projectile takes away, in %", "methods_and_checks": ["Each value is from one trajectory of a neutral atom into a slab at rest, by Born–Oppenheimer dynamics in VASP in the functional that is named. It hasn't been checked against measurements. The periodic cells are small, which can change what leaves and the damage. Such cells were tested against much larger ones with Ar, on a learned potential. Where either cell lost an atom off its top, both lost as many in about 70%. The counts of broken bonds differed by 28% of their mean. Bonds are judged by distance."], "members": [{"member": "15 eV", "note": "In r²SCAN: The Ar is reflected, and keeps 0.22 eV (1.4% of its energy). Nothing else leaves within 503 fs. Once relaxed, atoms of the slab that have moved by over 1 Å: 1 Ge and 4 Cl (the deepest began level with the host's top). The furthest move is 3.82 Å. Bonds between its remaining atoms that are broken: 2 Ge–Si, 1 Ge–Cl and 1 Si–Cl. New ones: 2 Si–Cl and 1 Ge–Cl (2.07 to 2.66 Å). Its own record lists a doubt.", "r²SCAN": 1.4}, {"member": "25 eV", "note": "In r²SCAN: The Ar is reflected, and keeps 0.32 eV (1.3% of its energy). Knocked off the top: GeCl₂. Once relaxed, atoms of the slab that have moved by over 1 Å: 2 Cl (the deepest began 1.9 Å above the host's top), of which 1 took a like atom's place. The furthest move is 3.69 Å. Bonds between its remaining atoms that are broken: 1 Ge–Cl. New ones: 1 Ge–Cl and 1 Si–Cl (2.05 to 2.65 Å). Its own record lists a doubt.", "r²SCAN": 1.3}, {"member": "35 eV", "note": "In r²SCAN: The Ar is reflected, and keeps 1.75 eV (5.0% of its energy). Nothing else leaves within 464 fs. Once relaxed, atoms of the slab that have moved by over 1 Å: 1 Ge and 1 Cl (the deepest began 4.2 Å beneath the host's top). The furthest move is 8.78 Å. Bonds between its remaining atoms that are broken: 1 Si–Cl and 1 Ge–Si. New ones: 2 Si–Cl and 1 Ge–Cl (2.13 to 2.61 Å). Its own record lists a doubt.", "r²SCAN": 5.0}, {"member": "50 eV", "note": "In r²SCAN: The Ar is reflected, and keeps 1.40 eV (2.8% of its energy). Nothing else leaves within 614 fs. The impact reaches the slab's back, so the slab wasn't relaxed. Its own record lists a doubt.", "r²SCAN": 2.8}]}, {"quantity": "the projectile's greatest depth beneath the host's highest atom, in Å", "methods_and_checks": ["Each value is from one trajectory of a neutral atom into a slab at rest, by Born–Oppenheimer dynamics in VASP in the functional that is named. It hasn't been checked against measurements."], "members": [{"member": "15 eV", "note": "Its own record lists a doubt.", "r²SCAN": -2.8}, {"member": "25 eV", "note": "Its own record lists a doubt.", "r²SCAN": -2.21}, {"member": "35 eV", "note": "Its own record lists a doubt.", "r²SCAN": -1.66}, {"member": "50 eV", "note": "Its own record lists a doubt.", "r²SCAN": -1.24}]}, {"quantity": "the greatest kinetic energy of any of the slab's atoms, in eV", "methods_and_checks": ["Each value is from one trajectory of a neutral atom into a slab at rest, by Born–Oppenheimer dynamics in VASP in the functional that is named. It hasn't been checked against measurements."], "members": [{"member": "15 eV", "note": "Its own record lists a doubt.", "r²SCAN": 8.57}, {"member": "25 eV", "note": "Its own record lists a doubt.", "r²SCAN": 15.19}, {"member": "35 eV", "note": "Its own record lists a doubt.", "r²SCAN": 21.76}, {"member": "50 eV", "note": "Its own record lists a doubt.", "r²SCAN": 30.94}]}, {"quantity": "the potential energy at the step with the greatest force on the projectile, in eV", "methods_and_checks": ["Single points in VASP on structures from one r²SCAN trajectory for each member, counted from the slab at rest and the projectile far away. All the methods share those structures, and what an impact leaves is partly chance, so their agreement doesn't make a jump between members a trend. No such energy has been checked against a measurement."], "members": [{"member": "15 eV", "note": "Its own record lists a doubt.", "r²SCAN": 7.25, "r²SCAN+rVV10": 7.14, "PBEsol": 6.7, "RPBE": 7.4}, {"member": "25 eV", "note": "Its own record lists a doubt.", "r²SCAN": 11.57, "r²SCAN+rVV10": 11.45, "PBEsol": 10.84, "RPBE": 11.7}, {"member": "35 eV", "note": "Its own record lists a doubt.", "r²SCAN": 15.54, "r²SCAN+rVV10": 15.41, "PBEsol": 14.65, "RPBE": 15.64}, {"member": "50 eV", "note": "Its own record lists a doubt.", "r²SCAN": 20.65, "r²SCAN+rVV10": 20.5, "PBEsol": 19.59, "RPBE": 20.68}], "agreement": {"margin": 0.2, "all methods": {"on_each_member's_sign": {"agree": 4, "disagree": 0}, "on_each_pair's_order": {"agree": 6, "disagree": 0}}, "r²SCAN+rVV10 against r²SCAN": {"on_each_member's_sign": {"agree": 4, "disagree": 0}, "on_each_pair's_order": {"agree": 6, "disagree": 0}, "mean_difference": -0.127, "mean_absolute_difference_as_percent_of_the_mean_size": 0.9, "mean_absolute_difference_in_changes_between_members_as_percent_of_their_mean_size": 0.3}, "PBEsol against r²SCAN": {"on_each_member's_sign": {"agree": 4, "disagree": 0}, "on_each_pair's_order": {"agree": 6, "disagree": 0}, "mean_difference": -0.807, "mean_absolute_difference_as_percent_of_the_mean_size": 5.9, "mean_absolute_difference_in_changes_between_members_as_percent_of_their_mean_size": 3.8}, "RPBE against r²SCAN": {"on_each_member's_sign": {"agree": 4, "disagree": 0}, "on_each_pair's_order": {"agree": 6, "disagree": 0}, "mean_difference": 0.103, "mean_absolute_difference_as_percent_of_the_mean_size": 0.7, "mean_absolute_difference_in_changes_between_members_as_percent_of_their_mean_size": 0.9}}}, {"quantity": "the lasting energy of the relaxed slab and of all that left it, in eV", "methods_and_checks": ["Single points in VASP on structures from one r²SCAN trajectory for each member, counted from the slab at rest and the projectile far away. All the methods share those structures, and what an impact leaves is partly chance, so their agreement doesn't make a jump between members a trend. No such energy has been checked against a measurement. The periodic cells are small, which can change what leaves and the damage. Such cells were tested against much larger ones with Ar, on a learned potential. Where either cell lost an atom off its top, both lost as many in about 70%. The counts of broken bonds differed by 28% of their mean. Bonds are judged by distance."], "members": [{"member": "15 eV", "note": "One k-point couples the damage to its periodic images, so each method's value includes +0.19 eV, by which a shifted 2×2 mesh changes r²SCAN's on the same structures. Its own record lists a doubt.", "r²SCAN": 3.29, "r²SCAN+rVV10": 3.16, "PBEsol": 2.8, "RPBE": 3.44}, {"member": "25 eV", "note": "One k-point couples the damage to its periodic images, so each method's value includes +0.33 eV, by which a shifted 2×2 mesh changes r²SCAN's on the same structures. Its own record lists a doubt.", "r²SCAN": 4.68, "r²SCAN+rVV10": 5.03, "PBEsol": 4.28, "RPBE": 3.4}, {"member": "35 eV", "note": "One k-point couples the damage to its periodic images, so each method's value includes +0.26 eV, by which a shifted 2×2 mesh changes r²SCAN's on the same structures. Its own record lists a doubt."}, {"member": "50 eV", "note": "The impact reaches the slab's back, so the slab wasn't relaxed. Its own record lists a doubt."}]}]}